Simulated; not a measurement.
{"subject": "Diffusion of C in place of N, with one N vacancy, along the (10-12) twin boundary of TaN (WC type)", "series": ["Vacancies, alone or with a guest, diffusing along the (10-12) twin boundary of TaN (WC type), in which the moving element changes", "Diffusion of C in place of N, with one N vacancy, along grain boundaries of TaN (WC type), in which the boundary changes"], "method": "Plane-wave PAW r²SCAN, at a cutoff of 510 eV, with no spin–orbit coupling, zero-point energy, tunnelling or entropy. The periodic cell has 176 sites and one defect, 8.3 Å from its images. Its size is fixed, as are the atoms at its second boundary, 14.3 Å away. The perfect crystal's cell has 128 sites, and meshes that are about as dense. A learned potential proposed the defect's forms and the hops between them, some of several atoms at once, within about 4.5 Å of the boundary. An optimiser of ours then relaxed on r²SCAN's forces the forms that might be lowest, and the forms and saddles of the lowest routes, aiming at 0.03 eV/Å, on 5 k-points and with a Gaussian smearing of 0.25 eV. Those runs had no spin. Hops in which atoms pass from site to site in a ring round the cell were left out. Each relaxed hop was traced from end to end, in steps that move no atom by more than about 1 Å, so a short one may have no points but its ends and its top. No frequencies were calculated. Each energy is a single point on 29 k-points, with a search for lower electronic states, extrapolated from a smearing of 0.15 eV. There the program solves a few k-points and interpolates to the rest, and the search's trials take a coarser mesh. The other methods are such single points on r²SCAN's deciding structures, on 29 k-points, scaled to their own volume of TaN: PBEsol (480 eV, lengths × 0.9954) and RPBE (480 eV, lengths × 1.0098). Lengths, charges and moments are r²SCAN's. A route is a chain of hops that carries C on without end, at least partly along the named direction, and its migration barrier is its highest point over that defect's lowest form. A guest and its vacancy or extra atom travel together, within about half the cell's width, so routes on which they part are left out. Of the host's atoms only N was sent from site to site, so forms and routes with antisites weren't sought, though any that turned up count. They could raise or lower the barrier. Each migration barrier counts from the lowest state in its own cell, so where the boundary binds the mover it can have a higher one than the crystal and still carry more.", "known_errors": "In random cases without a gap, a second search, twice as hard and on another potential, changed the easiest direction's value by 0.03 eV on average (2% of the mean value), and by over 0.1 eV in 4 of 32, and the other direction's by 0.02 eV on average (1% of the mean value), and by over 0.1 eV in 3 of 32. In tests, mostly of metals' grain boundaries, a new search in a cell of about twice the area changed the easiest direction's value by 0.15 eV on average (8% of the mean value), and by over 0.1 eV in 7 of 12, and the other direction's by 0.13 eV on average (6% of the mean value), and by over 0.1 eV in 3 of 11. One ordered boundary or interface at 0 K isn't a real one, which is more disordered and has many routes.", "lab_check": "Too few measurements could be compared to pass or fail our migration barriers in conducting compounds. The mean error of r²SCAN was 1.56 eV for 3 loosely measured activation energies of guests in films of TiN (205% of their size, with all of ours too high). Such measurements disagree widely, and a film may have open gaps between its grains.", "clean_boundary": {"method": "r²SCAN", "crystal": "WC type", "disorientation_deg": 82.25, "energy_J_m2": 1.331, "excess_volume_A": 0.49, "work_of_separation_J_m2": 5.27, "roomiest_hole_radius_A": 2.19, "roomiest_hole_radius_in_the_bulk_A": 1.84, "repeat_in_coincidence_cells": 1, "found_by": "A search of 13,492 trials on interatomic potentials, ranked by the learned PET-MAD, varied the grains' slide, the boundary's number of atoms and its repeat, at the crystal's composition. r²SCAN relaxed the lowest candidates, and this is the lowest of those that ended soundly, or the simplest that ties with it."}, "in_the_perfect_crystal": [{"defect": "C in place of N, with one N vacancy", "searched": {"PET-MAD": {"starts": 41, "forms": 10, "paths": 47}, "r²SCAN": {"forms": 8, "paths": 6}}, "forms": [{"form": "A", "C": {"neighbours_A": {"Ta": [2.22, 2.22, 2.22, 2.22, 2.23, 2.23]}, "next_atom_beyond_those_A": 2.89, "Voronoi_volume_A3": 11.0, "from_the_nearest_N_site_A": 0.03, "Bader_charge_e": -1.77}, "emptiest_N_site_before_it_was_emptied": {"neighbours_A": {"Ta": [2.23, 2.23, 2.23, 2.23, 2.23, 2.23]}, "next_atom_beyond_those_A": 2.88, "Voronoi_volume_A3": 10.8}, "nearest_atom_to_that_site_now_A": 2.24, "C_to_that_A": 2.91, "over_the_lowest_form_eV": {"r²SCAN": 0.0}}, {"form": "B", "C": {"neighbours_A": {"Ta": [2.21, 2.22, 2.22, 2.22, 2.22, 2.23]}, "next_atom_beyond_those_A": 2.89, "Voronoi_volume_A3": 10.7, "from_the_nearest_N_site_A": 0.0, "Bader_charge_e": -1.74}, "emptiest_N_site_before_it_was_emptied": {"neighbours_A": {"Ta": [2.23, 2.23, 2.23, 2.23, 2.23, 2.23]}, "next_atom_beyond_those_A": 2.88, "Voronoi_volume_A3": 10.8}, "nearest_atom_to_that_site_now_A": 2.24, "C_to_that_A": 4.12, "over_the_lowest_form_eV": {"r²SCAN": 0.03}}, {"form": "C", "C": {"neighbours_A": {"Ta": [2.22, 2.22, 2.22, 2.22, 2.22, 2.23]}, "next_atom_beyond_those_A": 2.89, "Voronoi_volume_A3": 10.8, "from_the_nearest_N_site_A": 0.0, "Bader_charge_e": -1.75}, "emptiest_N_site_before_it_was_emptied": {"neighbours_A": {"Ta": [2.23, 2.23, 2.23, 2.23, 2.23, 2.23]}, "next_atom_beyond_those_A": 2.88, "Voronoi_volume_A3": 10.8}, "nearest_atom_to_that_site_now_A": 2.24, "C_to_that_A": 5.87, "over_the_lowest_form_eV": {"r²SCAN": 0.05}}, {"form": "D", "C": {"neighbours_A": {"Ta": [2.22, 2.22, 2.22, 2.22, 2.22, 2.22]}, "next_atom_beyond_those_A": 2.89, "Voronoi_volume_A3": 10.8, "from_the_nearest_N_site_A": 0.0, "Bader_charge_e": -1.76}, "emptiest_N_site_before_it_was_emptied": {"neighbours_A": {"Ta": [2.23, 2.23, 2.23, 2.23, 2.23, 2.23]}, "next_atom_beyond_those_A": 2.88, "Voronoi_volume_A3": 10.8}, "nearest_atom_to_that_site_now_A": 2.24, "C_to_that_A": 5.09, "over_the_lowest_form_eV": {"r²SCAN": 0.07}}], "main_hops": [{"hop": 1, "between_forms": ["A", "A"], "atoms_that_move_A": [["C", 2.89]], "C_at_the_top": {"neighbours_A": {"Ta": [2.07, 2.07, 2.23, 2.23, 2.45, 2.45], "N": [2.2]}, "next_atom_beyond_those_A": 3.13, "Voronoi_volume_A3": 11.2, "Bader_charge_e": -1.83}, "top_over_its_two_ends_eV": {"r²SCAN": [4.22, 4.22]}, "top_over_the_lowest_form_eV": {"r²SCAN": 4.22}}, {"hop": 2, "between_forms": ["C", "one that isn't listed"], "atoms_that_move_A": [["N", 2.91]], "N_at_the_top": {"neighbours_A": {"Ta": [2.04, 2.04, 2.23, 2.23, 2.47, 2.48], "N": [2.25]}, "next_atom_beyond_those_A": 3.05, "Voronoi_volume_A3": 11.2, "Bader_charge_e": -1.74}, "top_over_the_lowest_form_eV": {"r²SCAN": 4.52}}, {"hop": 3, "between_forms": ["C", "D"], "atoms_that_move_A": [["N", 2.91]], "N_at_the_top": {"neighbours_A": {"Ta": [2.04, 2.04, 2.23, 2.23, 2.47, 2.47], "N": [2.24]}, "next_atom_beyond_those_A": 3.06, "Voronoi_volume_A3": 11.2, "Bader_charge_e": -1.73}, "top_over_its_two_ends_eV": {"r²SCAN": [4.51, 4.48]}, "top_over_the_lowest_form_eV": {"r²SCAN": 4.56}}], "lowest_route_in_any_direction": {"hops_in_a_repeat": 7, "repeat_A": 2.93, "highest_hop": 3, "migration_barrier_eV": {"r²SCAN": 4.56, "PBEsol": 4.08, "RPBE": 3.98}}}], "at_the_boundary": [{"defect": "C in place of N, with one N vacancy", "searched": {"PET-MAD": {"starts": 122, "forms": 161, "paths": 844}, "r²SCAN": {"forms": 41, "paths": 20, "further_tops_looked_at": 22}}, "forms": [{"form": "A", "C": {"height_A": 2.72, "neighbours_A": {"Ta": [2.21, 2.24, 2.24, 2.25, 2.26, 2.26]}, "next_atom_beyond_those_A": 2.87, "Voronoi_volume_A3": 11.0, "from_the_nearest_N_site_A": 0.03, "Bader_charge_e": -1.82}, "emptiest_N_site_before_it_was_emptied": {"height_A": 1.75, "neighbours_A": {"Ta": [2.04, 2.04, 2.14, 2.14, 2.26]}, "next_atom_beyond_those_A": 2.68, "Voronoi_volume_A3": 10.3}, "nearest_atom_to_that_site_now_A": 2.0, "C_to_that_A": 4.01, "over_the_lowest_form_eV": {"r²SCAN": 0.0}}, {"form": "B", "C": {"height_A": 2.72, "neighbours_A": {"Ta": [2.2, 2.23, 2.25, 2.25, 2.27, 2.27]}, "next_atom_beyond_those_A": 2.89, "Voronoi_volume_A3": 11.0, "from_the_nearest_N_site_A": 0.03, "Bader_charge_e": -1.79}, "emptiest_N_site_before_it_was_emptied": {"height_A": 0.2, "neighbours_A": {"Ta": [2.12, 2.14, 2.14, 2.29, 2.29]}, "next_atom_beyond_those_A": 2.7, "Voronoi_volume_A3": 11.2}, "nearest_atom_to_that_site_now_A": 2.1, "C_to_that_A": 4.27, "over_the_lowest_form_eV": {"r²SCAN": 0.01}}, {"form": "C", "C": {"height_A": 2.72, "neighbours_A": {"Ta": [2.21, 2.23, 2.23, 2.23, 2.25, 2.27]}, "next_atom_beyond_those_A": 2.86, "Voronoi_volume_A3": 11.1, "from_the_nearest_N_site_A": 0.03, "Bader_charge_e": -1.83}, "emptiest_N_site_before_it_was_emptied": {"height_A": 1.75, "neighbours_A": {"Ta": [2.04, 2.04, 2.14, 2.14, 2.26]}, "next_atom_beyond_those_A": 2.68, "Voronoi_volume_A3": 10.3}, "nearest_atom_to_that_site_now_A": 2.0, "C_to_that_A": 2.83, "over_the_lowest_form_eV": {"r²SCAN": 0.02}}, {"form": "D", "C": {"height_A": 0.16, "neighbours_A": {"Ta": [2.13, 2.13, 2.16, 2.25, 2.34]}, "next_atom_beyond_those_A": 2.65, "Voronoi_volume_A3": 11.5, "from_the_nearest_N_site_A": 0.06, "Bader_charge_e": -1.74}, "emptiest_N_site_before_it_was_emptied": {"height_A": 0.2, "neighbours_A": {"Ta": [2.12, 2.14, 2.14, 2.29, 2.29]}, "next_atom_beyond_those_A": 2.7, "Voronoi_volume_A3": 11.2}, "nearest_atom_to_that_site_now_A": 2.11, "C_to_that_A": 2.9, "over_the_lowest_form_eV": {"r²SCAN": 0.52}}, {"form": "E", "C": {"height_A": 0.18, "neighbours_A": {"Ta": [2.11, 2.13, 2.15, 2.23, 2.24]}, "next_atom_beyond_those_A": 2.7, "Voronoi_volume_A3": 11.1, "from_the_nearest_N_site_A": 0.03, "Bader_charge_e": -1.73}, "emptiest_N_site_before_it_was_emptied": {"height_A": 1.61, "neighbours_A": {"Ta": [2.11, 2.12, 2.12, 2.13, 2.13]}, "next_atom_beyond_those_A": 2.7, "Voronoi_volume_A3": 11.1}, "nearest_atom_to_that_site_now_A": 2.1, "C_to_that_A": 4.04, "over_the_lowest_form_eV": {"r²SCAN": 1.02}}, {"form": "F", "C": {"height_A": 1.61, "neighbours_A": {"Ta": [2.1, 2.1, 2.12, 2.13, 2.14]}, "next_atom_beyond_those_A": 2.72, "Voronoi_volume_A3": 10.9, "from_the_nearest_N_site_A": 0.04, "Bader_charge_e": -1.83}, "emptiest_N_site_before_it_was_emptied": {"height_A": 1.61, "neighbours_A": {"Ta": [2.11, 2.12, 2.12, 2.13, 2.13]}, "next_atom_beyond_those_A": 2.7, "Voronoi_volume_A3": 11.1}, "nearest_atom_to_that_site_now_A": 2.1, "C_to_that_A": 2.94, "over_the_lowest_form_eV": {"r²SCAN": 1.22}}, {"form": "G", "C": {"height_A": 0.36, "neighbours_A": {"Ta": [2.11, 2.14, 2.18, 2.3, 2.32, 2.32], "N": [2.45]}, "next_atom_beyond_those_A": 2.76, "Voronoi_volume_A3": 10.8, "from_the_nearest_N_site_A": 2.27, "Bader_charge_e": -2.0}, "emptiest_N_site_before_it_was_emptied": {"height_A": 1.61, "neighbours_A": {"Ta": [2.11, 2.12, 2.12, 2.13, 2.13]}, "next_atom_beyond_those_A": 2.7, "Voronoi_volume_A3": 11.1}, "nearest_atom_to_that_site_now_A": 2.08, "C_to_that_A": 3.7, "over_the_lowest_form_eV": {"r²SCAN": 1.8}}, {"form": "H", "C": {"height_A": 0.17, "neighbours_A": {"Ta": [2.11, 2.14, 2.15, 2.26, 2.29]}, "next_atom_beyond_those_A": 2.66, "Voronoi_volume_A3": 11.4, "from_the_nearest_N_site_A": 0.04, "Bader_charge_e": -1.76}, "emptiest_N_site_before_it_was_emptied": {"height_A": 0.2, "neighbours_A": {"Ta": [2.12, 2.14, 2.14, 2.29, 2.29]}, "next_atom_beyond_those_A": 2.7, "Voronoi_volume_A3": 11.2}, "nearest_atom_to_that_site_now_A": 2.14, "C_to_that_A": 2.91, "host_atoms_well_off_their_sites": 1, "over_the_lowest_form_eV": {"r²SCAN": 1.89}}, {"form": "I", "C": {"height_A": 1.08, "neighbours_A": {"Ta": [2.06, 2.07, 2.08, 2.33, 2.41]}, "next_atom_beyond_those_A": 2.94, "Voronoi_volume_A3": 12.9, "from_the_nearest_N_site_A": 1.9, "Bader_charge_e": -1.94}, "emptiest_N_site_before_it_was_emptied": {"height_A": 1.61, "neighbours_A": {"Ta": [2.11, 2.12, 2.12, 2.13, 2.13]}, "next_atom_beyond_those_A": 2.7, "Voronoi_volume_A3": 11.1}, "nearest_atom_to_that_site_now_A": 1.9, "C_to_that_A": 1.9, "over_the_lowest_form_eV": {"r²SCAN": 3.33}}], "main_hops": [{"hop": 1, "between_forms": ["F", "I"], "atoms_that_move_A": [["C", 1.93]], "C_at_the_top": {"height_A": 1.16, "neighbours_A": {"Ta": [2.0, 2.05, 2.25, 2.29]}, "next_atom_beyond_those_A": 2.65, "Voronoi_volume_A3": 13.0, "Bader_charge_e": -1.93, "moment_muB": 0.02}, "top_over_its_two_ends_eV": {"r²SCAN": [2.15, 0.04]}, "top_over_the_lowest_form_eV": {"r²SCAN": 3.36}}, {"hop": 2, "between_forms": ["one that isn't listed", "F"], "atoms_that_move_A": [["N", 2.69]], "N_at_the_top": {"height_A": 0.98, "neighbours_A": {"Ta": [2.04, 2.05]}, "next_atom_beyond_those_A": 2.49, "Voronoi_volume_A3": 13.5, "Bader_charge_e": -1.5}, "top_over_the_lowest_form_eV": {"r²SCAN": 3.4}}, {"hop": 3, "between_forms": ["G", "E"], "atoms_that_move_A": [["C", 2.42]], "C_at_the_top": {"height_A": 0.09, "neighbours_A": {"Ta": [1.94, 1.98, 2.04]}, "next_atom_beyond_those_A": 2.85, "Voronoi_volume_A3": 14.4, "Bader_charge_e": -1.68}, "top_over_its_two_ends_eV": {"r²SCAN": [2.29, 3.07]}, "top_over_the_lowest_form_eV": {"r²SCAN": 4.09}}, {"hop": 4, "between_forms": ["D", "H"], "atoms_that_move_A": [["N", 2.18]], "N_at_the_top": {"height_A": 0.61, "neighbours_A": {"Ta": [1.96, 1.98]}, "next_atom_beyond_those_A": 2.27, "Voronoi_volume_A3": 13.0, "Bader_charge_e": -1.65}, "top_over_its_two_ends_eV": {"r²SCAN": [3.91, 2.55]}, "top_over_the_lowest_form_eV": {"r²SCAN": 4.43}}], "lowest_route_along_[1-210]": {"hops_in_a_repeat": 8, "repeat_A": {"[1-210]": 2.94, "[10-1-1]": 0.0}, "highest_hop": 2, "migration_barrier_eV": {"r²SCAN": 3.4, "PBEsol": 3.47, "RPBE": 3.23}}, "lowest_route_along_[10-1-1]": {"hops_in_a_repeat": 13, "repeat_A": {"[1-210]": 0.0, "[10-1-1]": 5.85}, "highest_hop": 4, "migration_barrier_eV": {"r²SCAN": 4.43, "PBEsol": 4.2, "RPBE": 4.04}}}], "result": {"in the perfect crystal": {"migration_barrier_eV": {"r²SCAN": 4.56, "PBEsol": 4.08, "RPBE": 3.98}}, "along [1-210]": {"migration_barrier_eV": {"r²SCAN": 3.4, "PBEsol": 3.47, "RPBE": 3.23}}, "along [10-1-1]": {"migration_barrier_eV": {"r²SCAN": 4.43, "PBEsol": 4.2, "RPBE": 4.04}}, "segregation_energy_eV_negative_if_bound": {"r²SCAN": -1.64, "PBEsol": -1.58, "RPBE": -1.49}, "easiest_top_over_the_lowest_state_in_the_perfect_crystal_eV": {"r²SCAN": 1.75, "PBEsol": 1.89, "RPBE": 1.74}, "easiest_direction_less_the_perfect_crystal_eV": {"r²SCAN": -1.16, "PBEsol": -0.61, "RPBE": -0.74}, "agreement": "The methods agree on the sign. In r²SCAN, PBEsol and RPBE the migration barrier is lower along the boundary. They span 0.55 eV, or 47% of the largest.", "with_the_segregation_energy_counted": {"about": "That difference plus the segregation energy is the change in the activation energy of the flux that this defect carries, while it's dilute and in equilibrium with the perfect crystal. A strongly bound one soon fills its sites, and then gains less. Another defect may carry more.", "easiest_direction_less_the_perfect_crystal_eV": {"r²SCAN": -2.81, "PBEsol": -2.18, "RPBE": -2.23}, "agreement": "The methods agree on the sign. In r²SCAN, PBEsol and RPBE that flux has a lower activation energy along the boundary. They span 0.63 eV, or 22% of the largest."}, "log10_rates": {"about": "The common logarithm of (kT/h) exp(−E/kT), per second, with that migration barrier as E. The prefactor is assumed, and entropies and correlation are left out, so it may be off by a few powers of ten. It's for a defect that is already there.", "at_100_C": {"easiest direction": {"r²SCAN": -33.0, "PBEsol": -34.0, "RPBE": -30.7, "spread": 3.3}, "perfect crystal": {"r²SCAN": -48.7, "PBEsol": -42.2, "RPBE": -40.9, "spread": 7.8}}, "at_400_C": {"easiest direction": {"r²SCAN": -12.3, "PBEsol": -12.8, "RPBE": -11.0, "spread": 1.8}, "perfect crystal": {"r²SCAN": -21.0, "PBEsol": -17.4, "RPBE": -16.7, "spread": 4.3}}}}, "structures": {"of": "C in place of N, with one N vacancy, at the boundary, relaxed in r²SCAN", "cell_A": [[5.873, 5.8473, 0.0], [-5.873, 5.8473, 0.0], [0.0, 0.0, 28.5803]], "boundary_at_z_A": 14.29, "symbols": "Ta Ta Ta Ta Ta Ta Ta Ta Ta Ta Ta Ta N N N N N N N N N N N N Ta Ta Ta Ta Ta Ta Ta Ta Ta Ta Ta Ta Ta Ta Ta Ta Ta Ta Ta Ta Ta Ta Ta Ta Ta Ta Ta Ta Ta Ta Ta Ta Ta Ta Ta Ta Ta Ta Ta Ta Ta Ta Ta Ta Ta Ta Ta Ta Ta Ta Ta Ta Ta Ta Ta Ta Ta Ta Ta Ta Ta Ta Ta Ta Ta Ta Ta Ta Ta Ta Ta Ta Ta Ta Ta Ta N N N N N N N N N N N N N N N N N N N N N N N N N N N N N N N N N N N N N N N N N N N N N N N N N N N N N N N N N N N N N N N N N N N N N N N N N N C", "lowest_form_A": [[-1.47, 10.4, 0.21], [-2.94, 7.7, 1.79], [-1.47, 7.28, 27.57], [1.47, 4.55, 0.21], [0.0, 1.85, 1.79], [1.47, 1.44, 27.57], [1.47, 10.4, 0.21], [-0.0, 7.7, 1.79], [1.47, 7.28, 27.57], [4.4, 10.4, 0.21], [2.94, 7.7, 1.79], [4.4, 7.28, 27.57], [-2.94, 6.3, 0.2], [-2.94, 9.8, 1.61], [-1.47, 10.99, 26.83], [0.0, 0.46, 0.2], [-0.0, 3.95, 1.61], [1.47, 5.14, 26.83], [-0.0, 6.3, 0.2], [-0.0, 9.8, 1.61], [1.47, 10.99, 26.83], [2.94, 6.3, 0.2], [2.94, 9.8, 1.61], [4.4, 10.99, 26.83], [-1.47, 9.98, 3.15], [-2.94, 6.38, 4.38], [-1.47, 8.59, 5.66], [-2.94, 10.8, 6.92], [-1.47, 7.17, 8.18], [-2.94, 9.38, 9.45], [-1.47, 11.59, 10.67], [-2.93, 7.98, 11.98], [-1.48, 10.31, 13.28], [-1.47, 7.07, 14.48], [-2.94, 9.85, 16.06], [-1.47, 7.56, 17.42], [-2.94, 11.17, 18.66], [-1.47, 8.96, 19.94], [-2.94, 6.74, 21.19], [-1.47, 10.37, 22.45], [-2.94, 8.16, 23.71], [-1.47, 5.95, 24.95], [-2.94, 9.56, 26.25], [1.47, 4.14, 3.15], [0.0, 0.53, 4.38], [1.47, 2.74, 5.66], [0.0, 4.96, 6.91], [1.47, 1.33, 8.16], [-0.0, 3.54, 9.43], [1.45, 5.76, 10.68], [0.0, 2.14, 11.94], [1.48, 4.4, 13.27], [1.48, 1.32, 14.47], [-0.0, 4.01, 16.07], [1.47, 1.71, 17.42], [0.0, 5.32, 18.66], [1.47, 3.11, 19.94], [0.0, 0.89, 21.19], [1.47, 4.53, 22.45], [0.0, 2.31, 23.71], [1.47, 0.1, 24.95], [0.0, 3.71, 26.25], [1.47, 9.99, 3.15], [0.0, 6.38, 4.38], [1.47, 8.59, 5.66], [0.0, 10.8, 6.91], [1.47, 7.18, 8.17], [0.0, 9.38, 9.44], [1.49, 11.6, 10.67], [0.0, 8.01, 11.99], [1.46, 10.26, 13.27], [1.45, 7.16, 14.48], [0.0, 9.85, 16.06], [1.46, 7.56, 17.42], [-0.0, 11.17, 18.66], [1.47, 8.96, 19.94], [-0.0, 6.74, 21.19], [1.47, 10.37, 22.45], [0.0, 8.16, 23.71], [1.47, 5.95, 24.95], [0.0, 9.56, 26.25], [4.4, 9.99, 3.15], [2.94, 6.38, 4.38], [4.4, 8.59, 5.66], [2.94, 10.81, 6.91], [4.4, 7.17, 8.16], [2.94, 9.39, 9.43], [4.4, 11.58, 10.69], [2.93, 7.99, 11.95], [4.4, 10.19, 13.27], [4.41, 7.18, 14.49], [2.93, 9.85, 16.07], [4.4, 7.56, 17.43], [2.94, 11.17, 18.66], [4.4, 8.96, 19.94], [2.94, 6.74, 21.19], [4.4, 10.37, 22.45], [2.94, 8.16, 23.71], [4.4, 5.95, 24.95], [2.94, 9.56, 26.25], [-1.47, 6.34, 2.82], [-2.94, 8.55, 4.01], [-1.47, 10.77, 5.24], [-2.93, 7.14, 6.5], [-1.46, 9.36, 7.76], [-2.94, 11.57, 9.0], [-1.46, 7.94, 10.28], [-2.94, 11.26, 14.49], [-2.93, 7.75, 15.88], [-1.47, 11.21, 17.1], [-2.94, 9.0, 18.28], [-1.47, 6.78, 19.52], [-2.94, 10.41, 20.78], [-1.47, 8.19, 22.04], [-2.94, 5.97, 23.29], [-1.47, 9.6, 24.54], [-2.94, 7.38, 25.83], [1.47, 0.49, 2.82], [0.0, 2.7, 4.01], [1.47, 4.92, 5.24], [0.0, 1.29, 6.5], [1.46, 3.51, 7.76], [-0.01, 5.72, 9.01], [1.46, 2.09, 10.25], [-0.03, 4.33, 11.56], [1.47, 0.71, 12.54], [-0.05, 5.4, 14.43], [0.0, 1.92, 15.9], [1.46, 5.37, 17.1], [0.0, 3.16, 18.29], [1.47, 0.93, 19.52], [0.0, 4.56, 20.78], [1.47, 2.34, 22.04], [0.0, 0.13, 23.29], [1.47, 3.75, 24.54], [0.0, 1.54, 25.83], [1.47, 6.34, 2.82], [0.0, 8.55, 4.01], [1.47, 10.77, 5.24], [-0.0, 7.14, 6.5], [1.47, 9.36, 7.76], [0.0, 11.57, 9.0], [1.48, 7.95, 10.25], [0.02, 10.17, 11.55], [1.45, 6.57, 12.54], [0.01, 11.27, 14.49], [-0.01, 7.75, 15.88], [1.47, 11.21, 17.1], [-0.0, 9.0, 18.28], [1.47, 6.78, 19.52], [0.0, 10.41, 20.78], [1.47, 8.19, 22.04], [0.0, 5.97, 23.29], [1.47, 9.6, 24.54], [0.0, 7.38, 25.83], [4.4, 6.34, 2.82], [2.94, 8.55, 4.01], [4.4, 10.77, 5.24], [2.94, 7.14, 6.5], [4.4, 9.36, 7.75], [2.94, 11.57, 9.01], [4.4, 7.95, 10.25], [2.95, 10.17, 11.55], [4.41, 6.57, 12.54], [2.97, 11.24, 14.43], [2.94, 7.76, 15.9], [4.4, 11.21, 17.1], [2.94, 9.0, 18.29], [4.4, 6.78, 19.52], [2.94, 10.41, 20.78], [4.4, 8.19, 22.04], [2.94, 5.97, 23.29], [4.4, 9.6, 24.54], [2.94, 7.38, 25.83], [-2.94, 10.15, 11.57]], "top_of_the_easiest_route_A": [[-1.47, 10.4, 0.21], [-2.94, 7.7, 1.79], [-1.47, 7.28, 27.57], [1.47, 4.55, 0.21], [0.0, 1.85, 1.79], [1.47, 1.44, 27.57], [1.47, 10.4, 0.21], [0.0, 7.7, 1.79], [1.47, 7.28, 27.57], [4.4, 10.4, 0.21], [2.94, 7.7, 1.79], [4.4, 7.28, 27.57], [-2.94, 6.3, 0.2], [-2.94, 9.8, 1.61], [-1.47, 10.99, 26.83], [0.0, 0.46, 0.2], [0.0, 3.95, 1.61], [1.47, 5.14, 26.83], [0.0, 6.3, 0.2], [0.0, 9.8, 1.61], [1.47, 10.99, 26.83], [2.94, 6.3, 0.2], [2.94, 9.8, 1.61], [4.4, 10.99, 26.83], [-1.47, 9.99, 3.14], [-2.94, 6.39, 4.38], [-1.47, 8.6, 5.66], [-2.94, 10.82, 6.9], [-1.47, 7.19, 8.16], [-2.94, 9.41, 9.42], [-1.47, 11.62, 10.65], [-2.95, 8.02, 11.94], [-1.49, 10.31, 13.26], [-1.53, 7.51, 14.46], [-2.92, 9.88, 16.06], [-1.46, 7.49, 17.42], [-2.92, 11.14, 18.7], [-1.46, 8.92, 19.94], [-2.94, 6.72, 21.2], [-1.47, 10.35, 22.46], [-2.94, 8.15, 23.72], [-1.47, 5.94, 24.96], [-2.94, 9.55, 26.25], [1.47, 4.14, 3.14], [0.0, 0.54, 4.38], [1.47, 2.76, 5.66], [-0.0, 4.98, 6.91], [1.47, 1.35, 8.16], [-0.0, 3.57, 9.43], [1.46, 5.78, 10.68], [0.0, 2.17, 11.94], [1.48, 4.47, 13.31], [1.44, 1.32, 14.49], [0.0, 4.08, 16.09], [1.47, 1.71, 17.43], [0.0, 5.29, 18.7], [1.47, 3.08, 19.96], [0.0, 0.87, 21.2], [1.47, 4.51, 22.46], [0.0, 2.3, 23.72], [1.47, 0.09, 24.95], [0.0, 3.7, 26.25], [1.47, 9.99, 3.14], [0.0, 6.39, 4.38], [1.47, 8.6, 5.66], [-0.0, 10.82, 6.9], [1.47, 7.19, 8.16], [-0.0, 9.41, 9.42], [1.47, 11.62, 10.65], [-0.0, 8.02, 11.9], [1.48, 10.3, 13.27], [1.55, 7.49, 14.46], [0.0, 9.92, 16.06], [1.46, 7.49, 17.42], [0.0, 11.14, 18.68], [1.46, 8.92, 19.94], [0.0, 6.72, 21.21], [1.47, 10.35, 22.46], [0.0, 8.15, 23.72], [1.47, 5.94, 24.96], [0.0, 9.55, 26.25], [4.4, 9.99, 3.15], [2.94, 6.39, 4.38], [4.4, 8.61, 5.66], [2.94, 10.82, 6.9], [4.4, 7.2, 8.16], [2.94, 9.41, 9.42], [4.41, 11.62, 10.68], [2.95, 8.02, 11.95], [4.39, 10.31, 13.31], [4.42, 7.15, 14.49], [2.92, 9.86, 16.06], [4.4, 7.56, 17.44], [2.92, 11.14, 18.69], [4.4, 8.93, 19.96], [2.94, 6.72, 21.2], [4.4, 10.35, 22.46], [2.94, 8.15, 23.72], [4.4, 5.94, 24.95], [2.94, 9.55, 26.25], [-1.47, 6.34, 2.82], [-2.94, 8.56, 4.0], [-1.47, 10.78, 5.24], [-2.94, 7.16, 6.49], [-1.47, 9.38, 7.75], [-2.94, 11.6, 9.0], [-1.47, 7.97, 10.25], [-2.95, 10.18, 11.53], [-1.43, 6.6, 12.6], [-2.93, 11.29, 14.48], [-1.46, 11.2, 17.12], [-2.92, 8.96, 18.31], [-1.47, 6.74, 19.54], [-2.93, 10.38, 20.79], [-1.47, 8.17, 22.04], [-2.94, 5.96, 23.3], [-1.47, 9.59, 24.55], [-2.94, 7.38, 25.83], [1.47, 0.5, 2.82], [0.0, 2.71, 4.0], [1.47, 4.94, 5.24], [-0.0, 1.31, 6.49], [1.47, 3.53, 7.75], [0.0, 5.75, 9.01], [1.46, 2.13, 10.25], [0.0, 4.35, 11.55], [1.47, 0.74, 12.52], [-0.01, 1.94, 15.9], [1.5, 5.32, 17.18], [-0.0, 3.15, 18.31], [1.47, 0.9, 19.54], [0.0, 4.54, 20.8], [1.47, 2.32, 22.05], [0.0, 0.11, 23.29], [1.47, 3.74, 24.55], [0.0, 1.53, 25.83], [1.47, 6.34, 2.82], [-0.0, 8.55, 4.01], [1.47, 10.78, 5.24], [-0.0, 7.16, 6.5], [1.47, 9.38, 7.75], [-0.0, 11.6, 8.99], [1.47, 7.97, 10.25], [-0.0, 10.2, 11.53], [1.42, 6.6, 12.61], [-0.0, 11.26, 14.48], [0.02, 6.43, 15.27], [1.46, 11.19, 17.12], [0.0, 8.96, 18.27], [1.47, 6.75, 19.54], [0.0, 10.38, 20.79], [1.47, 8.17, 22.04], [0.0, 5.96, 23.3], [1.47, 9.59, 24.55], [0.0, 7.38, 25.83], [4.4, 6.34, 2.82], [2.94, 8.56, 4.0], [4.4, 10.78, 5.24], [2.94, 7.16, 6.49], [4.4, 9.38, 7.75], [2.94, 11.6, 9.0], [4.41, 7.98, 10.25], [2.94, 10.18, 11.53], [4.41, 6.59, 12.52], [2.92, 11.26, 14.47], [2.98, 7.76, 15.91], [4.38, 11.16, 17.18], [2.92, 8.96, 18.3], [4.41, 6.75, 19.54], [2.93, 10.38, 20.79], [4.4, 8.17, 22.05], [2.94, 5.96, 23.3], [4.4, 9.59, 24.55], [2.94, 7.38, 25.83], [-2.98, 7.75, 15.9]]}, "run_times": ["search for forms and paths on the learned potential PET-MAD (175 atoms): 5,987 s on 16 vCPUs (Intel Xeon).", "r²SCAN relaxations of forms, paths and saddles in the DFT code, 22 runs (175 atoms): 22 to 313 s each on one H100.", "force constants on the learned potential PET-MAD, from which DFT's optimiser starts, 21 runs (175 atoms): 41 to 232 s each on 8 vCPUs (AMD EPYC, Intel Xeon).", "search for forms and paths on the learned potential PET-MAD, 18 runs (127 to 175 atoms): 3 to 1,428 s each on 8 vCPUs (AMD EPYC, Intel Xeon).", "r²SCAN single point, with a search for lower electronic states, in the DFT code, 20 runs (127 to 175 atoms): 36 to 127 s each on one H100.", "PBEsol stresses of the perfect crystal, for its lattice, in the DFT code (2 atoms): 7 s on 16 vCPUs (AMD EPYC).", "PBEsol single point, with a search for lower electronic states, in the DFT code, 9 runs (127 to 175 atoms): 28 to 46 s each on one H100.", "RPBE stresses of the perfect crystal, for its lattice, in the DFT code (2 atoms): 10 s on 16 vCPUs (AMD EPYC).", "RPBE single point, with a search for lower electronic states, in the DFT code, 9 runs (127 to 175 atoms): 24 to 48 s each on one H100.", "r²SCAN single point, with a search for lower electronic states, in the DFT code, 2 runs (128 to 176 atoms): 491 to 1,677 s each on 16 vCPUs (AMD EPYC, Intel Xeon 6975P-C).", "PBEsol single point, with a search for lower electronic states, in the DFT code, 2 runs (128 to 176 atoms): 308 to 1,180 s each on 16 vCPUs (AMD EPYC, Intel Xeon 6975P-C).", "RPBE single point, with a search for lower electronic states, in the DFT code, 2 runs (128 to 176 atoms): 261 to 1,127 s each on 16 vCPUs (AMD EPYC, Intel Xeon 6975P-C).", "r²SCAN relaxations of forms, paths and saddles in the DFT code, 15 runs (127 atoms): 316 to 2,397 s each on 8 vCPUs (AMD EPYC 9755, Intel Xeon)."]}